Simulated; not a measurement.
{"series": "Adsorption of CFx on hydroxylated monoclinic HfO₂(-111), with 2.3 terminal OH and 2.3 bridging OH per nm²", "what_changes": "the number of F", "about": "These values are gathered from the members' own records, and the series may have further members that aren't given here. A pair of members is compared in the methods that have both. The methods disagree on it if two put it in opposite orders, each by more than any stated margin, and it's otherwise too close to tell if one is within that margin. Signs are counted likewise. A percentage is null where the mean size is within the margin. Agreement between methods doesn't show that they're right.", "quantities": [{"quantity": "adsorption energy, in eV", "methods_and_checks": ["Plane-wave PAW DFT, with one adsorbate in a periodic slab's cell. A learned potential proposed the poses, r²SCAN+rVV10 relaxed the best, and the other functionals took its lowest structure, which they relaxed again on metals and left as it was elsewhere, so another form may be lower in them. Each value is for the lowest structure found in which the adsorbate stays whole, counted from the clean slab and the free adsorbate, and is negative for binding. A member that reacted in every start, or in effect in its lowest structure, is missing. Reactions weren't searched for and no barrier was calculated, so a member with no remark on a lower product may be only metastable too. Members can also differ in their cell, as each one's coverage shows, and unlike surfaces in their slab's thickness and in how fully they're ended."], "members": [{"member": "CF", "note": "0.8 per nm²; C bonded to the surface's Hf at 2.24 Å, hydrogen-bonded; the search also met a lower product of a reaction, at -3.94 eV in r²SCAN+rVV10; its class is unchecked against measurements", "r²SCAN+rVV10": -2.43, "rev-vdW-DF2": -2.27, "RPBE-D3": -1.95, "HSE06-D3": -2.39, "ωB97M-V": -2.0}, {"member": "CF2", "note": "0.8 per nm²; C bonded to the surface's Hf at 2.35 Å, with 1 Hf–O bond of the slab opened; the search also met a lower product of a reaction, at -2.97 eV in r²SCAN+rVV10; its class is unchecked against measurements", "r²SCAN+rVV10": -1.73, "rev-vdW-DF2": -1.45, "RPBE-D3": -1.11, "HSE06-D3": -1.63, "ωB97M-V": -1.55}, {"member": "CF3", "note": "0.8 per nm²; C bonded to the surface's O at 1.26 Å, hydrogen-bonded, with 1 O–H bond of the slab opened; its class is unchecked against measurements", "r²SCAN+rVV10": -1.11, "rev-vdW-DF2": -0.9, "RPBE-D3": -0.51, "HSE06-D3": -1.0, "ωB97M-V": -1.08}, {"member": "CF4", "note": "0.8 per nm²; F bonded to the surface's Hf at 2.60 Å; its class is unchecked against measurements", "r²SCAN+rVV10": -0.42, "rev-vdW-DF2": -0.24, "RPBE-D3": -0.12, "HSE06-D3": -0.27, "ωB97M-V": -0.4}], "agreement": {"margin": 0.05, "all methods": {"on_each_member's_sign": {"agree": 4, "disagree": 0}, "on_each_pair's_order": {"agree": 6, "disagree": 0}}, "rev-vdW-DF2 against r²SCAN+rVV10": {"on_each_member's_sign": {"agree": 4, "disagree": 0}, "on_each_pair's_order": {"agree": 6, "disagree": 0}, "mean_difference": 0.208, "mean_absolute_difference_as_percent_of_the_mean_size": 14.6, "mean_absolute_difference_in_changes_between_members_as_percent_of_their_mean_size": 5.9}, "RPBE-D3 against r²SCAN+rVV10": {"on_each_member's_sign": {"agree": 4, "disagree": 0}, "on_each_pair's_order": {"agree": 6, "disagree": 0}, "mean_difference": 0.5, "mean_absolute_difference_as_percent_of_the_mean_size": 35.1, "mean_absolute_difference_in_changes_between_members_as_percent_of_their_mean_size": 16.2}, "HSE06-D3 against r²SCAN+rVV10": {"on_each_member's_sign": {"agree": 4, "disagree": 0}, "on_each_pair's_order": {"agree": 6, "disagree": 0}, "mean_difference": 0.1, "mean_absolute_difference_as_percent_of_the_mean_size": 7.0, "mean_absolute_difference_in_changes_between_members_as_percent_of_their_mean_size": 5.1}, "ωB97M-V against r²SCAN+rVV10": {"on_each_member's_sign": {"agree": 4, "disagree": 0}, "on_each_pair's_order": {"agree": 6, "disagree": 0}, "mean_difference": 0.165, "mean_absolute_difference_as_percent_of_the_mean_size": 11.6, "mean_absolute_difference_in_changes_between_members_as_percent_of_their_mean_size": 20.8}}}]}